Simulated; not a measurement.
{"stack": "amorphous HfO₂ on amorphous In₂O₃", "model": "The clean cell has 250 atoms and is 11.0 × 11.0 Å in the plane. It repeats 14 Å of amorphous In₂O₃ and 12 Å of amorphous HfO₂, with no vacuum. The periodic stack has 14 Å of amorphous In₂O₃ and 12 Å of amorphous HfO₂, with two abrupt interfaces and no hydrogen. Both glasses were melted and quenched together, with walls to keep their cations from mixing, on the learned potential NEP89, and then annealed on the learned potential PET-MAD, while a restraint kept the layers from polarising along the normal. This one was chosen from 8 that r²SCAN relaxed, by their energies, gaps, built-in fields and odd coordinations. r²SCAN aged it by keeping whichever of 420 local disturbances lowered it without ordering the glass further, and relaxed its atoms and its period at a fixed area. It is one model of many possible local structures.", "method": "Plane-wave PAW DFT, with waves that fade out about a cutoff of 510 eV and end at 561, the one k-point (¼, ¼, ¼) and 0.01 eV of Gaussian smearing. The meta-GGA r²SCAN and the screened hybrid HSE06 each relaxed all the atoms, at a fixed lattice. A layer's band edges are calculated apart, in the same functional on a k-mesh, and lined up by the potential at its inner atoms. They are the bulk material's, and lack a thin layer's confinement, though a monolayer's are those of the lone sheet. A crystal's have r²SCAN's shift from spin–orbit coupling, which nothing else has, and a glass's lie in the tails of its bands. The edges of amorphous In₂O₃ are the mean highest filled and lowest empty levels of 6 bulk cells of about 100 atoms. They lie in its bands' tails, lack spin–orbit coupling, and in HSE06 scatter by 0.10 and 0.04 eV. Learned potentials quenched those cells, which were picked from more for a low energy and a wide gap, and DFT relaxed them. The edges of amorphous HfO₂ are the mean highest filled and lowest empty levels of 6 bulk cells of about 110 atoms. They lie in its bands' tails, lack spin–orbit coupling, and in HSE06 scatter by 0.10 and 0.05 eV. Learned potentials quenched those cells, which were picked from more for a low energy and a wide gap, and DFT relaxed them.", "known_errors": "Against 36 measured valence offsets at insulators, HSE06 was 0.73 eV off on average (36% of their size), mostly too low. That missed our marks, but beat predicting no change between like cases. Against 21 measured barriers for electrons, counted from either edge of the channel, HSE06 was 0.62 eV off on average (19% of their size). That missed our marks, but beat predicting no change between like cases. Laboratories differ by over 1 eV on several of these pairs, and many samples have an interlayer that these stacks lack. So small an interface with a glass has a dipole of its own: over the unstrained models of SiO₂ on Si(001), HSE06's barrier for holes runs from 3.4 to 4.1 eV, a range of 18%.", "band_offsets": [{"at": "interface 1, amorphous In₂O₃ under amorphous HfO₂", "from": "amorphous In₂O₃", "into": "amorphous HfO₂", "barrier for holes, eV": {"HSE06": 0.3, "HISS": 0.32, "TASK": 0.3, "r²SCAN": 0.3}, "barrier for electrons, eV": {"HSE06": 3.22, "HISS": 3.08, "TASK": 3.0, "r²SCAN": 3.02}}, {"at": "interface 2, amorphous In₂O₃ over amorphous HfO₂", "from": "amorphous In₂O₃", "into": "amorphous HfO₂", "barrier for holes, eV": {"HSE06": 0.0, "HISS": 0.02, "TASK": 0.0, "r²SCAN": -0.04}, "barrier for electrons, eV": {"HSE06": 3.52, "HISS": 3.37, "TASK": 3.3, "r²SCAN": 3.36}}], "layers": [{"material": "amorphous In₂O₃", "heights_angstrom": [0.0, 14.1], "bulk_gap_eV": {"HSE06": 2.04, "HISS": 2.96, "TASK": 2.02, "r²SCAN": 1.12}, "HSE06's slope of an electron's energy along z, eV/nm, by a fit that is drawn towards zero where the sites scatter": 0.15}, {"material": "amorphous HfO₂", "heights_angstrom": [14.1, 26.2], "bulk_gap_eV": {"HSE06": 5.55, "HISS": 6.36, "TASK": 5.32, "r²SCAN": 4.44}, "HSE06's slope of an electron's energy along z, eV/nm, by a fit that is drawn towards zero where the sites scatter": 0.06}], "this_cell's_own_gap_at_its_k_point_eV": {"HSE06": 2.96, "HISS": 3.81, "TASK": 2.82, "r²SCAN": 1.96}, "structure_in_HSE06": {"lattice_angstrom": [[11.0, 0.0, 0.0], [0.0, 11.0, 0.0], [0.0, 0.0, 26.234]], "symbols": ["In", "In", "In", "In", "In", "In", "In", "In", "In", "In", "In", "In", "In", "In", "In", "In", "In", "In", "In", "In", "In", "In", "In", "In", "In", "In", "In", "In", "In", "In", "In", "In", "In", "In", "In", "In", "In", "In", "In", "In", "In", "In", "In", "In", "In", "In", "In", "In", "In", "In", "In", "In", "O", "O", "O", "O", "O", "O", "O", "O", "O", "O", "O", "O", "O", "O", "O", "O", "O", "O", "O", "O", "O", "O", "O", "O", "O", "O", "O", "O", "O", "O", "O", "O", "O", "O", "O", "O", "O", "O", "O", "O", "O", "O", "O", "O", "O", "O", "O", "O", "O", "O", "O", "O", "O", "O", "O", "O", "O", "O", "O", "O", "O", "O", "O", "O", "O", "O", "O", "O", "O", "O", "O", "O", "O", "O", "O", "O", "O", "O", "Hf", "Hf", "Hf", "Hf", "Hf", "Hf", "Hf", "Hf", "Hf", "Hf", "Hf", "Hf", "Hf", "Hf", "Hf", "Hf", "Hf", "Hf", "Hf", "Hf", "Hf", "Hf", "Hf", "Hf", "Hf", "Hf", "Hf", "Hf", "Hf", "Hf", "Hf", "Hf", "Hf", "Hf", "Hf", "Hf", "Hf", "Hf", "Hf", "Hf", "O", "O", "O", "O", "O", "O", "O", "O", "O", "O", "O", "O", "O", "O", "O", "O", "O", "O", "O", "O", "O", "O", "O", "O", "O", "O", "O", "O", "O", "O", "O", "O", "O", "O", "O", "O", "O", "O", "O", "O", "O", "O", "O", "O", "O", "O", "O", "O", "O", "O", "O", "O", "O", "O", "O", "O", "O", "O", "O", "O", "O", "O", "O", "O", "O", "O", "O", "O", "O", "O", "O", "O", "O", "O", "O", "O", "O", "O", "O", "O"], "positions_angstrom": [[0.36, 2.9, 11.1], [8.3, 3.58, 5.58], [2.0, 8.6, 11.86], [0.33, 1.58, 7.53], [5.59, 0.8, 10.87], [9.43, 4.68, 25.31], [8.62, 10.8, 10.0], [8.71, 3.51, 9.36], [4.2, 3.08, 2.7], [9.83, 0.23, 0.64], [5.99, 1.38, 7.89], [5.68, 8.0, 11.15], [10.49, 11.0, 13.33], [7.94, 2.86, 2.04], [8.27, 7.17, 9.07], [7.47, 9.23, 3.37], [0.23, 5.51, 12.94], [8.28, 2.58, 12.43], [2.35, 6.46, 3.79], [2.96, 3.62, 8.55], [3.66, 5.42, 11.95], [10.28, 1.47, 3.95], [6.02, 6.36, 7.14], [7.21, 10.25, 13.22], [5.73, 0.35, 1.4], [2.11, 0.16, 2.46], [1.59, 3.62, 4.66], [10.16, 5.33, 3.62], [7.67, 5.88, 12.72], [2.67, 0.36, 9.61], [2.25, 10.44, 14.83], [4.2, 9.08, 4.86], [4.23, 8.31, 1.38], [0.39, 9.3, 8.59], [6.59, 5.91, 3.43], [0.76, 2.9, 1.43], [6.34, 0.99, 4.58], [3.06, 2.22, 13.04], [2.62, 6.74, 6.99], [3.57, 2.25, 25.89], [0.78, 9.59, 5.04], [1.79, 5.68, 0.59], [10.72, 8.32, 1.91], [6.04, 4.48, 10.18], [4.8, 3.75, 5.81], [0.68, 6.07, 9.7], [9.7, 8.27, 11.8], [10.77, 4.94, 7.0], [8.99, 10.55, 6.67], [8.97, 7.51, 5.64], [5.71, 9.36, 7.88], [3.2, 0.9, 6.14], [6.12, 2.03, 2.63], [8.25, 2.05, 4.12], [3.6, 3.88, 15.93], [0.52, 0.56, 15.12], [10.45, 4.37, 10.01], [2.23, 8.06, 5.29], [5.84, 7.84, 19.39], [9.28, 1.57, 14.01], [6.69, 10.01, 10.82], [8.64, 9.32, 1.7], [3.78, 1.29, 1.61], [10.07, 6.43, 8.3], [6.87, 6.55, 25.41], [1.82, 2.55, 6.42], [9.23, 5.48, 5.67], [6.9, 0.35, 15.15], [10.7, 0.47, 5.7], [1.51, 2.17, 9.37], [4.36, 2.04, 4.66], [9.38, 1.09, 25.02], [6.42, 5.02, 5.41], [10.07, 7.43, 3.76], [0.22, 10.15, 3.07], [7.8, 7.56, 22.02], [7.74, 0.84, 0.74], [7.21, 7.57, 4.46], [9.64, 3.12, 7.45], [5.64, 10.23, 3.26], [2.5, 5.21, 24.49], [9.9, 1.96, 1.92], [5.07, 10.71, 6.17], [9.04, 10.28, 12.06], [10.12, 0.11, 8.39], [1.89, 10.92, 7.62], [7.94, 7.3, 11.16], [9.58, 8.86, 9.68], [4.43, 3.71, 13.11], [0.98, 1.6, 12.73], [10.24, 3.68, 12.87], [1.5, 7.22, 2.07], [0.66, 7.49, 18.14], [2.71, 3.67, 1.0], [3.18, 9.05, 19.19], [7.27, 5.15, 8.6], [1.56, 5.02, 8.14], [8.49, 10.37, 18.82], [2.66, 10.59, 4.52], [9.52, 7.17, 0.3], [4.19, 7.6, 3.37], [9.51, 6.79, 13.38], [6.45, 4.78, 23.19], [4.05, 4.22, 10.16], [5.38, 2.83, 22.15], [9.68, 3.63, 15.65], [5.83, 8.69, 13.17], [10.01, 8.5, 22.65], [4.63, 7.94, 6.63], [2.74, 9.71, 1.11], [5.95, 7.68, 9.1], [7.83, 4.25, 11.31], [3.98, 6.1, 14.16], [1.35, 1.96, 3.3], [9.32, 1.81, 10.63], [7.19, 3.46, 14.17], [4.18, 5.24, 7.21], [0.84, 0.58, 23.82], [4.98, 10.71, 19.92], [0.47, 7.16, 11.43], [7.4, 10.77, 8.07], [10.45, 3.44, 4.8], [10.1, 1.54, 19.04], [0.49, 7.41, 20.65], [1.29, 5.59, 5.57], [1.59, 3.95, 14.24], [7.6, 7.86, 7.17], [4.7, 10.97, 9.01], [10.04, 9.35, 16.9], [5.74, 5.9, 11.71], [0.1, 0.78, 17.4], [2.93, 0.16, 19.37], [0.25, 2.92, 20.13], [6.58, 9.67, 19.12], [2.49, 1.06, 22.81], [10.25, 1.76, 23.28], [7.44, 3.48, 21.84], [5.56, 5.51, 0.35], [4.51, 8.11, 14.7], [8.96, 0.57, 20.44], [7.15, 6.83, 16.43], [5.41, 4.32, 14.79], [9.9, 6.52, 21.85], [9.39, 4.74, 17.29], [4.93, 0.63, 16.2], [0.13, 2.67, 14.6], [10.45, 8.03, 15.11], [4.43, 4.39, 23.63], [2.27, 8.54, 17.38], [6.24, 3.99, 17.99], [7.46, 1.74, 25.11], [7.72, 8.12, 0.25], [7.94, 2.21, 15.61], [1.76, 10.13, 25.54], [1.21, 5.83, 19.36], [2.43, 5.52, 15.51], [5.64, 0.75, 21.54], [8.05, 9.53, 22.9], [5.02, 10.29, 24.55], [1.33, 4.43, 23.01], [7.14, 6.39, 20.22], [4.1, 3.65, 20.53], [2.58, 3.14, 17.64], [4.02, 7.69, 20.51], [0.84, 9.08, 21.74], [8.09, 10.07, 16.48], [10.46, 7.85, 24.7], [6.45, 6.8, 23.38], [9.91, 8.61, 18.81], [2.6, 7.3, 24.01], [1.51, 1.68, 18.95], [5.47, 6.65, 21.51], [3.62, 1.14, 11.33], [8.74, 9.29, 14.67], [6.15, 8.83, 23.64], [1.04, 0.85, 0.58], [9.15, 0.83, 16.59], [4.27, 10.92, 22.74], [4.99, 3.89, 25.53], [0.9, 2.45, 16.6], [6.79, 0.3, 23.53], [5.79, 9.46, 0.3], [7.82, 8.37, 17.75], [6.5, 7.13, 1.63], [0.2, 9.06, 13.28], [9.04, 7.2, 19.91], [3.68, 1.69, 20.79], [7.65, 5.62, 18.24], [3.86, 6.46, 0.53], [1.19, 8.85, 15.72], [3.66, 1.02, 14.6], [5.5, 1.12, 25.6], [6.14, 4.45, 20.08], [10.35, 8.9, 6.46], [8.22, 2.75, 23.51], [10.78, 3.62, 23.99], [6.16, 8.4, 15.82], [1.11, 2.46, 21.99], [3.01, 2.81, 23.82], [9.61, 2.45, 21.35], [9.23, 6.53, 16.26], [6.75, 1.17, 12.5], [0.79, 6.45, 14.72], [6.26, 10.71, 17.47], [1.14, 9.01, 23.84], [8.04, 3.24, 17.47], [3.67, 1.17, 17.63], [10.61, 4.45, 18.78], [1.0, 4.74, 2.9], [2.14, 3.9, 19.63], [5.58, 4.62, 2.12], [10.5, 9.88, 20.25], [3.49, 4.53, 4.17], [3.21, 4.7, 21.98], [7.89, 3.54, 26.18], [8.3, 4.73, 2.96], [1.39, 9.97, 10.43], [1.52, 10.43, 17.88], [3.14, 6.3, 19.57], [3.58, 7.43, 11.26], [3.16, 0.44, 24.88], [8.43, 5.12, 21.29], [6.69, 2.4, 6.24], [3.86, 9.76, 16.07], [1.68, 4.74, 11.54], [1.66, 7.69, 8.55], [4.54, 6.43, 23.97], [8.57, 8.97, 24.81], [7.22, 1.78, 20.62], [7.2, 10.22, 21.06], [5.91, 2.6, 16.26], [4.41, 3.44, 18.56], [4.21, 2.37, 7.46], [1.25, 7.31, 25.6], [1.75, 5.07, 17.36], [2.78, 8.06, 22.05], [3.11, 9.1, 13.54], [1.93, 10.74, 21.22], [6.61, 2.38, 9.62], [7.89, 10.47, 4.96], [10.87, 9.49, 0.03], [3.49, 8.92, 24.92], [3.33, 7.21, 16.31], [9.27, 6.24, 23.93], [5.72, 5.36, 16.69], [0.68, 6.44, 23.18], [9.34, 0.09, 22.38], [11.0, 4.54, 0.4], [0.29, 4.89, 21.18], [6.74, 6.0, 14.56]]}, "run_times": ["r²SCAN relaxation (250 atoms): 114 s on 16 vCPUs (AMD EPYC).", "r²SCAN single point with a search for lower states in the DFT code (250 atoms): 163 s on 32 vCPUs (AMD EPYC).", "HSE06 relaxation (250 atoms): 29 s on one H200.", "HSE06 single point with a search for lower states in the DFT code (250 atoms): 55 s on one H200.", "HISS single point with a search for lower states in the DFT code (250 atoms): 83 s on one H200.", "TASK single point with a search for lower states in the DFT code (250 atoms): 154 s on 32 vCPUs (AMD EPYC)."]}